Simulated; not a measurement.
{"formula": "FrPH2", "space_group": "Pmmn", "property": "band gap", "method": {"name": "HSE06, without phonons or spin–orbit coupling, but for the values that name the coupling", "program": "dft", "known_error": "In our tests on 150 semiconductors to which it gave 1 to 4 eV, HSE06 missed the measured gap by 0.3 eV on average, and was up to about 1 eV too narrow in ionic ones."}, "notes": ["The change that spin–orbit coupling makes to the gap is from HSE06 made self-consistent with it.", "The remaining notes are on the crystal's structure and ground state.", "Nearly all the compounds of Fr from which the hull is built are copies of like elements' compounds, so a missing competing phase is likelier than usual."], "values": {"band_gap_eV": 2.58, "gap_type": "direct", "valence_top_at": "Γ", "conduction_bottom_at": "Γ", "least_direct_gap_eV": 2.58, "band_gap_with_spin_orbit_eV": 2.57, "least_direct_gap_with_spin_orbit_eV": 2.57}, "structure": {"origin_choice": 2, "cell": {"a": 4.648, "b": 6.041, "c": 7.696}, "sites": [["Fr", "2a", 0.25, 0.25, 0.2324], ["P", "2a", 0.25, 0.25, 0.7501], ["H", "4f", 0.0267, 0.25, 0.6227]], "relaxed_in": "r²SCAN+rVV10", "starting_structure": "a guess, made by putting other elements into another crystal's structure, with its cell estimated from like compounds, by learned potentials and a fit to DFT's volumes"}, "ground_state": {"method": "r²SCAN+rVV10", "program": "dft", "energy_above_hull_meV_per_atom": 0, "band_gap_eV": 2.05, "band_gap_with_spin_orbit_eV": 2.05, "magnetic_order": "none"}, "run_times": {"this_property": ["HSE06 single point with band energies (8 atoms, 54 k-points, bands at 4 k-points): 12 s on 16 vCPUs (Intel Xeon).", "HSE06 single point (8 atoms, 24 k-points): 10 s on 16 vCPUs (Intel Xeon).", "HSE06+SOC single point (8 atoms, 24 k-points): 2.9 min on 16 vCPUs (Intel Xeon).", "Together these used 53 vCPU-minutes."]}}